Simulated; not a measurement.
{"formula": "Y3Au4Ge4", "space_group": "Immm", "property": "Bader charges", "method": {"name": "r²SCAN, with Bader's analysis of the density", "program": "our DFT code", "known_error": "In our tests on over 100 crystals, our DFT code's and VASP's mean charges of an element differed by 0.01 e in the median, and by about 0.3 e at most, in perchlorates, where our DFT code's match a calculation with all the electrons."}, "notes": ["Sites are numbered by element in the order of the structure's list, and are given only where an element's atoms differ by 0.05 e or more.", "A Bader charge is not an oxidation state: in a salt it's usually smaller, and in an alloy it also counts how the atoms share the space.", "Our own script averages the atoms' charges, and gives any maximum of the density on a bond between two like atoms of a non-metal or metalloid to those atoms.", "Electrons between the atoms, as in an electride, count as an atom's unless the density has a maximum there.", "The values leave out spin–orbit coupling."], "structure": {"cell": {"a": 4.334, "b": 7.02, "c": 14.515}, "sites": [["Y", "2a", 0, 0, 0], ["Y", "4j", 0.5, 0, 0.3725], ["Au", "8l", 0, 0.2993, 0.3339], ["Ge", "4h", 0, 0.183, 0.5], ["Ge", "4i", 0, 0, 0.2165]], "relaxed_in": "r²SCAN", "starting_structure": "a guess, made by putting other elements into another crystal's structure, and relaxing or resizing it with learned potentials"}, "values": {"mean_charges_e": {"Y": 1.74, "Au": -0.84, "Ge": -0.47}, "charges_of_unlike_sites_e": {"Ge1": -0.84, "Ge2": -0.1}, "mean_basin_volumes_Å3": {"Y": 15.8, "Au": 22.9, "Ge": 20.5}}, "ground_state": {"method": "r²SCAN", "program": "our DFT code", "energy_above_hull_meV_per_atom": 32, "magnetic_order": "none"}, "run_times": {"this_property": ["Our DFT code, r²SCAN single point with Bader charges (11 atoms, 432 k-points): 40 s on 4 vCPUs (AMD EPYC)."]}}